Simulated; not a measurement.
{"material": "amorphous Ge₁₆Te₈₄", "family": "chalcogenide glasses", "design": {"Ge": 16, "As": 0, "Sb": 0, "Si": 0, "Ga": 0, "chalcogens": {"Te": 100}}, "nominal_atomic_percent": {"Ge": 16, "Te": 84.0}, "method": "One small cell of this glass, which a learned potential quenched from the melt. r²SCAN-D3 in the DFT code relaxed the atoms without spin, in a cell whose volume the potential had set, and HSE06 was run on the result. A gap lies between a cell's highest filled and lowest empty levels at Γ. The gap without tail states leaves about four orbitals per hundred atoms out of each band. The formation energy is from the elements' crystals, with no correction. The quench is many orders of magnitude faster than any real melt's, and the glass has no hydrogen or pores, so a deposited film may be denser or lighter. This composition may crystallise or unmix when it is really melted. In tests r²SCAN-D3 lowered the potential's resting cells by 20 to 75 meV/atom, so the potential's structures are approximate.", "check_against_measurements": "None of these values has been checked against measurements.", "atoms_in_the_cell": {"Ge": 13, "Te": 68}, "shows_crystalline_order": false, "formation_energy_ev_per_atom": 0.085, "r2scan_gap_ev": 0.488, "r2scan_gap_without_tail_states_ev": 0.829, "hse06_gap_ev": 0.679, "hse06_gap_without_tail_states_ev": 1.151, "relaxation": {"converged": true, "steps": 20, "energy_change_ev": -3.529, "largest_force_left_ev_per_angstrom": 0.053}, "structure_from_the_learned_potential": {"cubic_cell_side_angstrom": 14.3, "positions_angstrom": {"Ge": [[7.546, 1.964, 2.251], [12.231, 1.003, 6.593], [12.01, 10.275, 10.494], [13.766, 4.419, 5.478], [13.186, 2.143, 2.56], [5.526, 13.695, 1.598], [3.465, 10.537, 0.668], [11.881, 9.203, 0.145], [8.978, 12.269, 8.488], [1.682, 13.848, 2.151], [9.414, 12.668, 12.111], [7.72, 8.043, 5.991], [12.135, 11.674, 6.587]], "Te": [[13.67, 3.438, 9.533], [1.685, 1.69, 0.594], [10.421, 6.274, 9.446], [8.016, 10.471, 4.964], [5.155, 13.799, 9.139], [12.617, 4.312, 14.212], [11.045, 1.912, 8.869], [3.572, 4.605, 9.51], [1.017, 4.822, 3.401], [4.009, 4.991, 12.991], [12.409, 2.228, 12.35], [2.876, 3.141, 4.754], [1.169, 9.751, 4.051], [5.46, 6.837, 5.431], [1.905, 12.964, 6.543], [7.007, 9.326, 2.088], [9.782, 4.475, 11.438], [13.257, 6.697, 6.65], [3.806, 10.52, 9.646], [9.2, 11.688, 0.219], [9.595, 3.114, 1.097], [14.062, 14.222, 3.851], [4.683, 1.362, 7.057], [0.228, 0.451, 12.876], [6.741, 11.868, 7.006], [7.005, 7.664, 14.042], [6.241, 3.882, 9.401], [0.241, 5.896, 10.793], [7.837, 11.2, 10.715], [11.612, 3.129, 4.692], [12.747, 10.345, 4.423], [5.351, 12.017, 13.906], [7.784, 13.746, 2.952], [4.798, 7.605, 8.032], [11.833, 12.811, 11.106], [11.104, 0.834, 1.394], [10.294, 8.013, 1.873], [6.876, 3.507, 4.227], [1.026, 4.899, 13.239], [12.675, 6.619, 2.536], [10.42, 13.481, 5.773], [1.982, 10.024, 6.677], [1.688, 11.775, 10.962], [10.872, 8.551, 12.111], [0.189, 9.474, 10.518], [8.359, 0.757, 9.277], [7.316, 1.575, 6.223], [6.836, 5.575, 1.703], [5.092, 9.028, 11.691], [2.899, 8.593, 13.319], [4.297, 9.417, 2.875], [7.484, 8.198, 8.608], [1.122, 11.723, 0.75], [5.523, 1.799, 0.599], [8.47, 0.786, 12.107], [9.494, 4.778, 7.262], [9.777, 6.64, 5.221], [1.619, 7.087, 7.245], [11.922, 11.756, 0.67], [4.553, 0.924, 11.518], [14.215, 8.121, 0.721], [4.103, 5.292, 1.45], [1.02, 2.902, 6.927], [3.829, 13.466, 3.569], [7.049, 5.17, 11.76], [2.368, 2.205, 10.433], [10.889, 9.859, 8.099], [13.892, 13.096, 8.058]]}}, "structure_relaxed_by_dft": {"cubic_cell_side_angstrom": 14.3, "positions_angstrom": {"Ge": [[7.637, 2.102, 2.189], [12.387, 0.85, 6.239], [12.177, 10.361, 10.564], [13.906, 4.533, 5.479], [13.177, 2.204, 2.192], [5.527, 13.796, 1.736], [3.489, 10.666, 0.784], [11.717, 8.973, 0.049], [8.929, 12.212, 8.274], [1.63, 13.928, 2.344], [9.161, 12.491, 11.883], [7.638, 7.805, 6.303], [12.297, 11.511, 6.541]], "Te": [[13.807, 3.537, 9.502], [1.904, 2.065, 1.252], [10.559, 5.941, 9.183], [8.239, 10.248, 5.506], [4.68, 14.076, 8.801], [12.736, 4.308, 0.076], [10.893, 1.844, 8.514], [3.74, 4.782, 9.657], [1.546, 5.241, 3.862], [4.04, 4.74, 12.899], [12.583, 2.125, 12.407], [2.682, 2.692, 3.95], [1.012, 9.177, 4.301], [5.187, 6.979, 5.746], [1.855, 12.757, 6.292], [6.932, 9.525, 2.54], [9.596, 4.52, 11.32], [13.011, 6.705, 6.59], [3.694, 10.824, 9.707], [8.902, 11.591, 0.019], [9.589, 3.204, 0.856], [13.611, 14.126, 3.514], [4.999, 2.193, 7.313], [0.665, 0.905, 12.654], [6.567, 12.008, 6.908], [7.211, 7.93, 0.202], [6.286, 3.837, 9.652], [0.654, 5.975, 10.529], [7.873, 10.874, 10.4], [11.863, 3.488, 4.191], [12.868, 10.518, 4.215], [5.402, 12.099, 14.016], [7.959, 13.85, 2.857], [4.805, 7.787, 8.384], [11.585, 12.858, 10.999], [11.058, 0.874, 1.318], [10.22, 7.244, 1.371], [7.225, 3.338, 4.442], [1.157, 4.997, 13.346], [12.741, 6.326, 2.418], [10.528, 13.18, 5.595], [1.728, 9.937, 6.87], [1.743, 12.066, 11.153], [10.888, 8.525, 11.925], [0.228, 9.793, 11.566], [8.358, 0.685, 8.99], [6.802, 0.768, 5.585], [6.659, 5.725, 1.908], [5.124, 9.504, 11.789], [3.037, 8.699, 13.39], [4.2, 9.65, 3.115], [7.554, 7.313, 8.883], [1.184, 11.939, 0.75], [5.562, 1.852, 0.634], [8.248, 0.663, 11.757], [9.855, 4.339, 6.962], [9.598, 6.619, 5.153], [1.226, 6.872, 7.696], [11.571, 11.498, 0.679], [4.591, 0.831, 11.341], [14.095, 8.35, 0.993], [4.023, 5.527, 1.314], [0.872, 2.887, 7.139], [3.809, 13.764, 3.79], [7.012, 5.466, 11.998], [2.206, 2.081, 10.46], [11.441, 9.626, 8.146], [13.879, 13.228, 7.824]]}}, "run_times": ["a learned potential's quench at 0.5 K/ps in LAMMPS, 4 melts to a run, 4 runs (400 atoms): 5,441 to 5,759 s each on 4 vCPUs (AMD EPYC).", "a learned potential's quench of 6 small cells in LAMMPS (81 atoms): 157 s on 4 vCPUs (AMD EPYC).", "r²SCAN-D3 relaxation, 6 runs (81 atoms): 146 to 478 s each on 16 vCPUs (AMD EPYC, Intel Xeon).", "r²SCAN-D3 single point, 6 runs (81 atoms): 10 to 16 s each on 16 vCPUs (AMD EPYC, Intel Xeon).", "HSE06 single point, 6 runs (81 atoms): 30 to 49 s each on 16 vCPUs (AMD EPYC, Intel Xeon)."]}